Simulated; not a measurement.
{"property": "segregation of a dopant, solute or vacancy to a planar fault", "host": "W", "host_structure": "bcc", "fault": "top of the slip by 1/2[1 1 -1] on (1 1 2)", "guest": "Cu on a site of W", "series": ["Guests on sites of W at the top of the slip by 1/2[1 1 -1] on (1 1 2) in bcc W"], "definition": "A segregation energy is that of the cell with the guest at a site, less that with it at the reference, 11.1 Å from the fault's middle. A negative one means that the fault binds the guest. The crystal has slipped by 0.43 of the vector, where its energy is highest, so a negative one lowers the barrier to slip.", "method": "r²SCAN, with plane waves and PAW, in a fixed periodic cell of 102 sites, in which the faults lie 22 Å apart and the guest 9.0 Å from its images. The learned potential PET-MAD, which knows no charge, relaxed 15 starts, with the guest or its neighbours pushed off each site. r²SCAN relaxed every atom, from each ideal site, keeping each start's symmetry, with each atomic plane's centre held sideways. The plane waves faded out smoothly about a cutoff of 450 eV, with Gaussian smearing of 0.2 eV, and energies are taken to zero width. It was relaxed on 4×4×1 k-points, and its energy is on 7×7×2. The DFT code's search for lower electronic states ran on each final structure, on the coarser mesh, and included magnetic ones. PBEsol and RPBE repeated the main sites as single points on r²SCAN's structures, at 360 and 360 eV. The structures were scaled by 0.995 for PBEsol and 1.009 for RPBE, which brings the pure host to that functional's own volume. There is no spin–orbit coupling, and no vibration or temperature. Neighbours are listed out to 3.35 Å, or to 1.22 times the nearest one's distance if that is more.", "known_errors": "These segregation energies haven't been checked against measurements. Wider or longer cells, or denser k-meshes, moved the energies of ten substitutional solutes in nonmagnetic elemental metals by 0.005 eV (5%) on average, and at most by 0.02. Larger cells weren't tried in compounds. A search with three times the starts and no symmetry changed one of 13 cases drawn at random, none of them an interstitial, by over 0.01 eV. That was Ni in TiN, by 0.06, which can leave its site in several directions. A metal's expansion is an estimate, corrected by the finer mesh's stress and a guessed stiffness, and can differ by 0.05 Å from its relaxed structure's.", "doubts": ["Some of these results are doubtful; see the notes after them."], "segregation_energy_on_the_site_nearest_the_fault's_middle_eV": {"r2SCAN": -1.048, "PBEsol": -0.988, "RPBE": -0.939}, "agreement": "The methods agree on the sign. They span 0.109, or 11% of their mean size.", "sites": [{"height_ang": -0.75, "segregation_energy_eV": {"r2SCAN": -1.048, "PBEsol": -0.988, "RPBE": -0.939}, "r2SCAN": {"without_the_guest": {"neighbours_ang": "2 W at 2.713, 5 W at 2.743, 1 W at 2.869, 3 W at 3.168", "bader_charge_e": -0.03}, "neighbours_ang": "1 W at 2.632, 4 W at 2.680, 1 W at 2.701, 1 W at 2.760, 1 W at 2.920, 1 W at 3.028, 2 W at 3.088", "move_off_the_site_ang": 0.12, "bader_charge_e": -0.37, "segregation_on_the_coarser_mesh_eV": -1.078}}, {"height_ang": -2.04, "segregation_energy_eV": {"r2SCAN": -0.472, "PBEsol": -0.403, "RPBE": -0.4}, "r2SCAN": {"without_the_guest": {"neighbours_ang": "1 W at 2.736, 4 W at 2.743, 2 W at 2.747, 1 W at 2.869, 1 W at 3.162, 4 W at 3.169", "bader_charge_e": 0.03}, "neighbours_ang": "1 W at 2.720, 2 W at 2.737, 2 W at 2.743, 1 W at 2.750, 1 W at 2.767, 1 W at 2.791, 1 W at 3.131, 3 W at 3.138, 1 W at 3.142", "move_off_the_site_ang": 0.02, "bader_charge_e": -0.28, "segregation_on_the_coarser_mesh_eV": -0.507}}, {"height_ang": -3.34, "segregation_energy_eV": {"r2SCAN": 0.026}, "r2SCAN": {"without_the_guest": {"neighbours_ang": "1 W at 2.732, 2 W at 2.738, 5 W at 2.745, 1 W at 3.158, 2 W at 3.163, 3 W at 3.170", "bader_charge_e": 0.01}, "neighbours_ang": "1 W at 2.726, 3 W at 2.732, 1 W at 2.743, 2 W at 2.750, 1 W at 2.768, 1 W at 3.106, 1 W at 3.126, 4 W at 3.134", "move_off_the_site_ang": 0.02, "bader_charge_e": -0.24, "segregation_on_the_coarser_mesh_eV": 0.001}}, {"height_ang": -9.8, "segregation_energy_eV": {"r2SCAN": 0.031}, "r2SCAN": {"without_the_guest": {"neighbours_ang": "8 W at 2.744, 6 W at 3.169", "bader_charge_e": 0.0}, "neighbours_ang": "4 W at 2.748, 4 W at 2.752, 3 W at 3.129, 3 W at 3.135", "move_off_the_site_ang": 0.0, "bader_charge_e": -0.23, "segregation_on_the_coarser_mesh_eV": 0.024}}, {"height_ang": -11.09, "role": "the reference", "stands_at_eV": 0.0, "r2SCAN": {"without_the_guest": {"neighbours_ang": "8 W at 2.744, 6 W at 3.169", "bader_charge_e": 0.0}, "neighbours_ang": "6 W at 2.749, 2 W at 2.753, 2 W at 3.128, 4 W at 3.133", "move_off_the_site_ang": 0.0, "bader_charge_e": -0.23}}], "relaxation_volume_at_the_reference_from_the_cell's_pressure_r2SCAN_ang3": -3.0, "clean_fault_r2SCAN": {"energy_mJ_per_m2": 2019, "expansion_along_the_normal_ang": 0.19, "volume_for_each_site_ang3": 16.05}, "perfect_crystal_r2SCAN": {"space_group": "Im-3m (229)", "unstrained_cell_to_which_the_indices_refer": {"a_ang": 3.169, "b_ang": 3.169, "c_ang": 3.169, "alpha": 90.0, "beta": 90.0, "gamma": 90.0}, "bulk_modulus_at_fixed_shape_and_sites_GPa": 319}, "structures_r2SCAN": {"about": "The atoms are those nearest the guest, in Å from it, with z along the fault's normal.", "cell_ang": [[0.0, -8.963, 0.0], [8.233, 4.482, 0.0], [0.65, -2.241, 22.181]], "at_a_height_of_-0.75_ang": ["Cu 0.000 0.000 0.000", "W 0.935 -0.002 -2.461", "W -0.252 2.164 1.557", "W -0.882 2.257 -1.142", "W -0.882 -2.260 -1.143", "W -0.252 -2.169 1.555", "W -2.698 -0.001 0.113", "W 2.758 -0.002 0.110", "W 0.668 -0.003 2.843", "W -1.782 -0.002 -2.448", "W 1.834 2.208 -1.135", "W 1.832 -2.212 -1.135", "W -2.079 -0.001 2.938", "W 2.500 2.264 1.637", "W 2.507 -2.268 1.635", "W -2.972 -2.209 1.611", "W -2.973 2.208 1.612", "W 0.026 2.242 -3.739", "W 0.025 -2.245 -3.739", "W -3.622 2.239 -1.167", "W -3.622 -2.243 -1.168", "W 3.675 -0.002 -2.461", "W 3.416 -0.003 2.878", "W 0.058 4.478 0.128", "W -1.151 2.237 4.186", "W -1.152 -2.241 4.186", "W 1.584 2.233 4.196", "W 1.585 -2.237 4.195"], "at_the_reference": ["Cu 0.000 0.000 0.000", "W 0.914 0.000 -2.590", "W -0.914 0.000 2.590", "W 0.911 -2.250 1.293", "W -0.911 2.250 -1.293", "W 0.909 2.250 1.293", "W -0.909 -2.250 -1.293", "W 2.753 0.000 -0.001", "W -2.753 0.000 0.001", "W 1.809 0.000 2.552", "W -1.809 0.000 -2.552", "W 1.814 -2.213 -1.276", "W -1.814 2.213 1.276", "W 1.814 2.213 -1.277", "W -1.814 -2.213 1.277", "W 3.648 2.239 1.294", "W -3.648 -2.239 -1.294", "W 3.648 -2.239 1.294", "W -3.648 2.239 -1.294", "W 0.000 -2.241 -3.875", "W 0.000 2.241 3.875", "W 0.000 2.241 -3.874", "W 0.000 -2.241 3.874", "W -3.659 0.000 2.581", "W 3.659 0.000 -2.581", "W 0.000 4.482 0.000"]}, "notes_on_the_results": {"doubts": ["The two farthest sites differ by 0.031 eV, or 3% of the largest energy near the fault, so the reference is that uncertain."]}, "run_times": ["r²SCAN relaxation of the perfect crystal, in the DFT code (1 atoms): 11 s on 8 vCPUs (AMD EPYC).", "r²SCAN single points of the perfect crystal, in the DFT code (17 atoms): 306 s on 8 vCPUs (AMD EPYC).", "r²SCAN relaxations and single points along a slip, in the DFT code, 2 runs (17 atoms): 165 to 1,400 s each on 16 vCPUs (AMD EPYC).", "a search of a guest's sites and forms on the learned potential PET-MAD (102 atoms): 26 s on 16 vCPUs (Intel Xeon).", "r²SCAN runs of the wide cell without a guest, in the DFT code, 2 runs (102 atoms): 187 to 457 s each on 16 vCPUs (AMD EPYC, Intel Xeon).", "r²SCAN relaxation and single point of a guest at one site, in the DFT code, 5 runs (102 atoms): 1,896 to 3,006 s each on 16 vCPUs (AMD EPYC 9755, Intel Xeon 6975P-C).", "PBEsol search for the perfect crystal's volume, in the DFT code (1 atoms): 5 s on 8 vCPUs (AMD EPYC).", "PBEsol single points on r²SCAN's structures, in the DFT code, 3 runs (102 atoms): 636 to 1,399 s each on 16 vCPUs (AMD EPYC, AMD EPYC 9755, Intel Xeon).", "RPBE search for the perfect crystal's volume, in the DFT code (1 atoms): 5 s on 8 vCPUs (AMD EPYC).", "RPBE single points on r²SCAN's structures, in the DFT code, 3 runs (102 atoms): 764 to 958 s each on 16 vCPUs (AMD EPYC 9755, Intel Xeon)."]}